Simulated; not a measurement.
{"material": "amorphous Si₉₁Ti₉ oxynitride with 5% N", "family": "silicate, aluminate and oxynitride glasses", "design": {"Al": 0, "Mg": 0, "Sr": 0, "La": 0, "Y": 0, "Sc": 0, "Ta": 0, "Ti": 9, "nitrogen": 5}, "nominal_atomic_percent": {"Si": 30.84, "Ti": 3.05, "O": 62.81, "N": 3.31}, "method": "One small cell of this glass, which a learned potential quenched from the melt. r²SCAN in the DFT code relaxed the atoms without spin, in a cell whose volume the potential had set, and HSE06 was run on the result. A gap lies between a cell's highest filled and lowest empty levels at Γ, so tail and defect states count. The formation energy is from the elements' crystals and O₂ and N₂ molecules, with no correction. The quench is many orders of magnitude faster than any real melt's, and the glass has no hydrogen or pores, so a deposited film may be denser or lighter. This composition may crystallise, unmix or lose nitrogen when it is really melted.", "check_against_measurements": "None of these values has been checked against measurements.", "atoms_in_the_cell": {"N": 2, "O": 49, "Si": 24, "Ti": 2}, "shows_crystalline_order": false, "formation_energy_ev_per_atom": -2.843, "r2scan_gap_ev": 3.561, "hse06_gap_ev": 4.81, "relaxation": {"converged": true, "steps": 7, "energy_change_ev": -0.071, "largest_force_left_ev_per_angstrom": 0.039}, "structure_from_the_learned_potential": {"cubic_cell_side_angstrom": 10.481, "positions_angstrom": {"N": [[5.224, 3.232, 4.533], [7.533, 6.626, 1.861]], "O": [[0.638, 0.534, 7.446], [1.647, 8.05, 4.679], [3.751, 8.799, 6.802], [1.259, 7.639, 0.849], [5.852, 8.891, 5.299], [6.189, 2.716, 7.177], [9.389, 8.93, 1.108], [5.551, 3.353, 9.667], [9.479, 5.546, 7.867], [3.573, 9.709, 4.224], [7.719, 2.478, 4.247], [3.193, 5.034, 4.919], [1.282, 3.891, 1.846], [8.082, 7.192, 9.6], [5.121, 5.785, 3.156], [0.9, 9.425, 9.521], [9.401, 3.08, 0.953], [4.151, 3.571, 1.692], [2.466, 0.967, 9.285], [3.043, 9.582, 0.579], [3.001, 7.783, 9.19], [9.484, 4.944, 2.809], [5.391, 5.543, 0.564], [6.744, 3.997, 2.336], [9.455, 3.805, 5.801], [9.427, 1.146, 5.582], [2.531, 1.662, 1.215], [4.917, 0.851, 0.198], [6.564, 9.451, 1.048], [6.139, 1.372, 2.481], [7.558, 7.281, 7.096], [1.157, 9.513, 2.64], [7.674, 1.144, 0.357], [2.993, 4.049, 10.208], [1.327, 0.225, 4.963], [1.369, 7.687, 7.226], [3.398, 6.04, 7.31], [10.21, 2.597, 3.51], [10.048, 7.393, 2.972], [3.695, 3.315, 6.759], [10.373, 6.308, 5.563], [8.124, 2.848, 9.029], [6.963, 5.063, 8.329], [10.187, 1.301, 9.742], [4.717, 0.826, 6.005], [7.981, 6.644, 4.417], [1.299, 4.487, 6.829], [5.61, 5.788, 5.634], [10.03, 9.043, 5.942]], "Si": [[4.474, 9.717, 5.606], [0.909, 0.485, 9.018], [4.777, 4.934, 4.505], [2.871, 4.708, 6.5], [1.964, 9.519, 4.056], [0.555, 7.748, 5.832], [0.233, 8.385, 1.892], [6.306, 0.594, 1.044], [10.262, 5.006, 6.542], [6.404, 2.743, 3.352], [8.784, 6.376, 3.029], [8.859, 2.088, 10.265], [4.59, 4.174, 0.183], [3.304, 0.648, 0.195], [0.092, 0.116, 6.005], [10.204, 3.625, 2.253], [6.225, 5.517, 1.98], [2.947, 7.582, 7.578], [2.071, 8.557, 10.258], [9.215, 2.544, 4.801], [8.055, 6.258, 8.259], [6.708, 3.48, 8.521], [2.603, 3.288, 1.176], [4.96, 2.467, 6.112]], "Ti": [[7.81, 8.126, 0.677], [6.692, 7.241, 5.536]]}}, "structure_relaxed_by_dft": {"cubic_cell_side_angstrom": 10.481, "positions_angstrom": {"N": [[5.277, 3.256, 4.557], [7.559, 6.609, 1.84]], "O": [[0.66, 0.538, 7.44], [1.624, 8.071, 4.716], [3.711, 8.813, 6.782], [1.281, 7.631, 0.834], [5.831, 8.887, 5.301], [6.199, 2.706, 7.193], [9.385, 8.86, 1.098], [5.549, 3.347, 9.682], [9.476, 5.513, 7.882], [3.545, 9.723, 4.219], [7.757, 2.488, 4.194], [3.227, 5.046, 4.908], [1.285, 3.907, 1.836], [8.057, 7.177, 9.576], [5.172, 5.788, 3.172], [0.896, 9.433, 9.531], [9.406, 3.029, 0.989], [4.15, 3.569, 1.703], [2.459, 0.975, 9.292], [3.038, 9.591, 0.577], [3.011, 7.801, 9.183], [9.459, 4.896, 2.836], [5.389, 5.549, 0.562], [6.744, 3.979, 2.294], [9.444, 3.837, 5.782], [9.411, 1.184, 5.624], [2.514, 1.669, 1.212], [4.908, 0.857, 0.214], [6.558, 9.435, 1.051], [6.132, 1.371, 2.48], [7.591, 7.263, 7.073], [1.142, 9.49, 2.639], [7.664, 1.131, 0.358], [3.007, 4.043, 10.209], [1.285, 0.23, 4.944], [1.344, 7.689, 7.249], [3.387, 6.059, 7.299], [10.267, 2.585, 3.537], [10.083, 7.34, 2.954], [3.718, 3.345, 6.768], [10.33, 6.345, 5.591], [8.13, 2.871, 9.06], [6.946, 5.056, 8.321], [10.177, 1.293, 9.736], [4.712, 0.837, 5.99], [7.967, 6.635, 4.385], [1.303, 4.508, 6.784], [5.614, 5.82, 5.661], [10.004, 9.067, 5.967]], "Si": [[4.463, 9.717, 5.594], [0.91, 0.487, 9.014], [4.811, 4.95, 4.521], [2.882, 4.729, 6.482], [1.941, 9.522, 4.063], [0.525, 7.778, 5.861], [0.252, 8.348, 1.882], [6.301, 0.575, 1.05], [10.256, 5.02, 6.534], [6.42, 2.744, 3.335], [8.8, 6.356, 3.029], [8.854, 2.072, 10.278], [4.593, 4.177, 0.197], [3.296, 0.657, 0.195], [0.072, 0.133, 6.009], [10.221, 3.595, 2.267], [6.237, 5.508, 1.967], [2.927, 7.599, 7.574], [2.073, 8.567, 10.247], [9.233, 2.556, 4.796], [8.048, 6.24, 8.249], [6.708, 3.473, 8.537], [2.608, 3.287, 1.173], [4.969, 2.472, 6.12]], "Ti": [[7.8, 8.105, 0.659], [6.701, 7.25, 5.529]]}}, "run_times": ["a learned potential's quench at 7 K/ps in LAMMPS, 4 melts to a run, 4 runs (399 to 401 atoms): 3,253 to 3,316 s each on 4 vCPUs (AMD EPYC).", "a learned potential's quench of 6 small cells in LAMMPS (80 atoms): 180 s on 4 vCPUs (AMD EPYC).", "r²SCAN relaxation, 6 runs (77 to 82 atoms): 18 to 106 s each on 16 vCPUs (AMD EPYC, Intel Xeon).", "r²SCAN single point, 6 runs (77 to 82 atoms): 5 to 15 s each on 16 vCPUs (AMD EPYC, Intel Xeon).", "HSE06 single point, 6 runs (77 to 82 atoms): 19 to 33 s each on 16 vCPUs (AMD EPYC, Intel Xeon)."]}